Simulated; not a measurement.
{"formula": "InSiTe", "space_group": "R-3m", "property": "effective masses", "method": {"name": "r²SCAN+rVV10 without spin–orbit coupling or phonons, as the bare bands' conductivity masses, averaged over each edge's carriers at 300 K", "program": "The DFT code and BoltzTraP2 26.3.1", "known_error": "In our tests against HSE06 with spin–orbit coupling, r²SCAN's mean masses were 8% off for the electrons of 12 semiconductors and 13% off for the holes of nine, which were mostly too light."}, "notes": ["A carrier's mass is the harmonic mean over directions.", "The distance to the next band is the least at one k-point, among the states within 0.1 eV of the edge.", "Spin–orbit coupling on its heavy atoms can change the masses markedly.", "Coordinates of k are in the reciprocal axes of the conventional cell.", "The remaining notes are on the crystal's structure and ground state.", "Without spin–orbit coupling, a narrow gap in r²SCAN+rVV10 of a compound of Sb, Te, Hg or Tl can be too wide as well as too narrow.", "With spin–orbit coupling a gap in r²SCAN+rVV10 is usually too narrow, so it needn't be nearer the real one than the gap without."], "caution": "The crystal's structure or ground state is in some doubt; see the notes after the results.", "structure": {"cell": {"a": 4.104, "c": 36.788}, "sites": [["In", "6c", 0, 0, 0.2463], ["Si", "6c", 0, 0, 0.1761], ["Te", "6c", 0, 0, 0.3799]], "relaxed_in": "r²SCAN+rVV10", "starting_structure": "a guess, made by putting other elements into a structure that a learned potential had relaxed, and scaling its cell"}, "values": {"electron_mass_mₑ": 0.17, "electron_masses_by_direction_mₑ": {"in the ab plane": 0.11, "along c": 7.1}, "electron_density_of_states_mass_mₑ": 0.36, "effective_density_of_conduction_states_at_300_K_per_cm3": 5.5e+18, "conduction_bottom_at": "zone-boundary point k = (0, 0, 1.5)", "distance_to_the_next_conduction_band_eV": 1.1, "hole_mass_mₑ": 0.28, "hole_masses_by_direction_mₑ": {"in the ab plane": 1.2, "along c": 0.11}, "hole_density_of_states_mass_mₑ": 0.52, "effective_density_of_valence_states_at_300_K_per_cm3": 9.4e+18, "valence_top_at": "zone-boundary point k = (0, 0, 1.5)", "distance_to_the_next_valence_band_eV": 0.42}, "ground_state": {"method": "r²SCAN+rVV10", "program": "dft", "energy_above_hull_meV_per_atom": 100, "magnetic_order": "none"}, "notes_on_the_results": {"notes": ["The remaining notes are on the crystal's structure and ground state.", "The crystal's relaxation moved far from the starting structure."]}, "run_times": {"this_property": ["r²SCAN+rVV10 single point with band energies (6 atoms, 128 k-points, bands at 48 k-points): 14 s on 4 vCPUs (AMD EPYC).", "r²SCAN+rVV10 single point with band energies, 5 runs (6 atoms, 128 k-points): from 5 s (bands at 152 k-points) to 9 s (bands at 320 k-points) on 16 vCPUs (AMD EPYC), summing to 33 s.", "BoltzTraP2, band interpolation and Boltzmann transport (6 atoms, 3 bands, 677 irreducible k-points): 30 s on 4 vCPUs (Intel Xeon).", "Together these used 12 vCPU-minutes."]}}